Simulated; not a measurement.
{"series": "Ordered monolayers: R = octyl; bare Ru(0001); 3.97 molecules per nm²", "what_changes": "the head", "about": "These values are gathered from the members' own records, and the series may have further members that aren't given here. A pair of members is compared in the methods that have both. The methods disagree on it if two put it in opposite orders, each by more than any stated margin, and it's otherwise too close to tell if one is within that margin. Signs are counted likewise. A percentage is null where the mean size is within the margin. Agreement between methods doesn't show that they're right.", "quantities": [{"quantity": "the energy of the equation, per molecule, in eV", "members": [{"member": "R–COOH → RCOO* + ½ H₂", "rev-vdW-DF2": -1.9, "r²SCAN+rVV10": -2.07, "optB88-vdW": -2.25, "BEEF-vdW": -1.46}, {"member": "R–OH → RO* + ½ H₂", "rev-vdW-DF2": -1.3, "r²SCAN+rVV10": -1.39, "optB88-vdW": -1.58, "BEEF-vdW": -0.92}, {"member": "R–PO(OH)₂ → RPO₃* + H₂", "rev-vdW-DF2": -2.54, "r²SCAN+rVV10": -2.77, "optB88-vdW": -2.88, "BEEF-vdW": -1.97}, {"member": "R–PO(OH)₂ → RPO₃H* + ½ H₂", "rev-vdW-DF2": -2.63, "r²SCAN+rVV10": -2.93, "optB88-vdW": -2.96, "BEEF-vdW": -1.97}, {"member": "R–SH → RS* + ½ H₂", "rev-vdW-DF2": -2.74, "r²SCAN+rVV10": -2.93, "optB88-vdW": -2.89, "BEEF-vdW": -2.23}, {"member": "R–SO₃H → RSO₃* + ½ H₂", "rev-vdW-DF2": -2.35, "r²SCAN+rVV10": -2.68, "optB88-vdW": -2.69, "BEEF-vdW": -1.85}], "agreement": {"margin": 0.1, "r²SCAN+rVV10 against rev-vdW-DF2": {"on_each_member's_sign": {"agree": 6, "disagree": 0}, "on_each_pair's_order": {"agree": 12, "disagree": 0, "too_close_to_tell": 3}, "mean_difference": -0.218, "mean_absolute_difference_as_percent_of_the_mean_size": 9.7, "mean_absolute_difference_in_changes_between_members_as_percent_of_their_mean_size": 17.0}, "optB88-vdW against rev-vdW-DF2": {"on_each_member's_sign": {"agree": 6, "disagree": 0}, "on_each_pair's_order": {"agree": 12, "disagree": 0, "too_close_to_tell": 3}, "mean_difference": -0.298, "mean_absolute_difference_as_percent_of_the_mean_size": 13.3, "mean_absolute_difference_in_changes_between_members_as_percent_of_their_mean_size": 12.4}, "BEEF-vdW against rev-vdW-DF2": {"on_each_member's_sign": {"agree": 6, "disagree": 0}, "on_each_pair's_order": {"agree": 14, "disagree": 0, "too_close_to_tell": 1}, "mean_difference": 0.51, "mean_absolute_difference_as_percent_of_the_mean_size": 22.7, "mean_absolute_difference_in_changes_between_members_as_percent_of_their_mean_size": 18.8}}}, {"quantity": "the change of work function, in eV"}]}